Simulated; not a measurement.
{"series": "Paramagnetic pairs with Mg on a site of Hf in Hf₀.₅Zr₀.₅O₂ in hafnia's polar orthorhombic form, with Hf and Zr in alternate (001) planes, at the charge -1", "what_changes": "its partner (a small v is a vacancy)", "about": "These values are gathered from the members' own records, and the series may have further members that aren't given here. A pair of members is compared in the methods that have both. The methods disagree on it if two put it in opposite orders, each by more than any stated margin, and it's otherwise too close to tell if one is within that margin. Signs are counted likewise. A percentage is null where the mean size is within the margin. Agreement between methods doesn't show that they're right.", "quantities": [{"quantity": "the principal hyperfine coupling of ¹⁷⁷Hf, for the shell and along the axis where it's largest in HSE06, in MHz", "methods_and_checks": ["These are calculated by DFT in VASP, in HSE06, a dielectric-dependent PBE0, r²SCAN and PBEsol, all at HSE06's static structure, with no spin–orbit coupling. Even in the hybrids, a small isotropic part can be off by tens of per cent or more for that reason, as each record's tests on radicals show. Each cell has one k-point. For the same spin density a coupling goes as 1/S. Against measured couplings, HSE06's median error in size was 7% for nuclei other than transition-metal guests' own, which passed our check, and 39% for those, which missed it: d³ and d⁵ ions were too small, and the d⁷ and d⁸ ions of Co, Ni and Cu too large."], "members": [{"member": "C_O, S = 1/2", "note": "on site 2 of O's 4 kinds (2 Hf and 1 Zr at a mean 2.11 Å in the crystal); a small coupling of Zr is rough", "HSE06": 115.0, "DD-PBE0": 118.0, "r²SCAN": 118.0, "PBEsol": 135.0}, {"member": "Si_Hf, S = 1/2", "note": "a small coupling of Zr is rough; never the lowest charge", "HSE06": -27.2, "DD-PBE0": -26.1, "r²SCAN": -26.4, "PBEsol": -21.7}, {"member": "Sr_Hf, S = 1/2", "note": "a small coupling of Zr is rough; never the lowest charge", "HSE06": 1.04, "DD-PBE0": 1.19, "r²SCAN": 1.71, "PBEsol": 2.17}, {"member": "Ti_Hf, S = 1/2", "note": "a small coupling of Zr is rough; never the lowest charge", "HSE06": -16.3, "DD-PBE0": -15.8, "r²SCAN": -16.5, "PBEsol": -13.7}, {"member": "W_Hf, S = 1/2", "note": "a small coupling of Zr is rough; the PAW file's error in its metal's a is large", "HSE06": 4.08, "DD-PBE0": 4.21, "r²SCAN": 4.15, "PBEsol": 4.73}, {"member": "v_O, S = 1/2", "note": "on site 2 of O's 4 kinds (2 Hf and 1 Zr at a mean 2.11 Å in the crystal); a small coupling of Zr is rough", "HSE06": 99.7, "DD-PBE0": 99.8, "r²SCAN": 100.0, "PBEsol": 101.0}], "agreement": {"margin": 1.0, "all methods": {"on_each_member's_sign": {"agree": 6, "disagree": 0}, "on_each_pair's_order": {"agree": 15, "disagree": 0}}, "DD-PBE0 against HSE06": {"on_each_member's_sign": {"agree": 6, "disagree": 0}, "on_each_pair's_order": {"agree": 15, "disagree": 0}, "mean_difference": 0.83, "mean_absolute_difference_as_percent_of_the_mean_size": 1.9, "mean_absolute_difference_in_changes_between_members_as_percent_of_their_mean_size": 1.7}, "r²SCAN against HSE06": {"on_each_member's_sign": {"agree": 6, "disagree": 0}, "on_each_pair's_order": {"agree": 15, "disagree": 0}, "mean_difference": 0.773, "mean_absolute_difference_as_percent_of_the_mean_size": 1.9, "mean_absolute_difference_in_changes_between_members_as_percent_of_their_mean_size": 1.7}, "PBEsol against HSE06": {"on_each_member's_sign": {"agree": 6, "disagree": 0}, "on_each_pair's_order": {"agree": 15, "disagree": 0}, "mean_difference": 5.2, "mean_absolute_difference_as_percent_of_the_mean_size": 11.8, "mean_absolute_difference_in_changes_between_members_as_percent_of_their_mean_size": 10.5}}}, {"quantity": "the principal hyperfine coupling of ¹⁷O, for the shell and along the axis where it's largest in HSE06, in MHz", "methods_and_checks": ["These are calculated by DFT in VASP, in HSE06, a dielectric-dependent PBE0, r²SCAN and PBEsol, all at HSE06's static structure, with no spin–orbit coupling. Even in the hybrids, a small isotropic part can be off by tens of per cent or more for that reason, as each record's tests on radicals show. Each cell has one k-point. For the same spin density a coupling goes as 1/S. Against measured couplings, HSE06's median error in size was 7% for nuclei other than transition-metal guests' own, which passed our check, and 39% for those, which missed it: d³ and d⁵ ions were too small, and the d⁷ and d⁸ ions of Co, Ni and Cu too large."], "members": [{"member": "C_O, S = 1/2", "note": "on site 2 of O's 4 kinds (2 Hf and 1 Zr at a mean 2.11 Å in the crystal); a small coupling of Zr is rough", "HSE06": -56.3, "DD-PBE0": -55.3, "r²SCAN": -64.8, "PBEsol": -50.2}, {"member": "Si_Hf, S = 1/2", "note": "a small coupling of Zr is rough; never the lowest charge", "HSE06": -276.0, "DD-PBE0": -265.0, "r²SCAN": -300.0, "PBEsol": -202.0}, {"member": "Sr_Hf, S = 1/2", "note": "a small coupling of Zr is rough; never the lowest charge", "HSE06": -205.0, "DD-PBE0": -198.0, "r²SCAN": -212.0, "PBEsol": -154.0}, {"member": "Ti_Hf, S = 1/2", "note": "a small coupling of Zr is rough; never the lowest charge", "HSE06": -304.0, "DD-PBE0": -296.0, "r²SCAN": -334.0, "PBEsol": -212.0}, {"member": "W_Hf, S = 1/2", "note": "a small coupling of Zr is rough; the PAW file's error in its metal's a is large", "HSE06": -17.9, "DD-PBE0": -17.6, "r²SCAN": -22.2, "PBEsol": -14.7}, {"member": "v_O, S = 1/2", "note": "on site 2 of O's 4 kinds (2 Hf and 1 Zr at a mean 2.11 Å in the crystal); a small coupling of Zr is rough", "HSE06": -28.1, "DD-PBE0": -28.0, "r²SCAN": -30.2, "PBEsol": -25.2}], "agreement": {"margin": 1.0, "all methods": {"on_each_member's_sign": {"agree": 6, "disagree": 0}, "on_each_pair's_order": {"agree": 15, "disagree": 0}}, "DD-PBE0 against HSE06": {"on_each_member's_sign": {"agree": 6, "disagree": 0}, "on_each_pair's_order": {"agree": 15, "disagree": 0}, "mean_difference": 4.57, "mean_absolute_difference_as_percent_of_the_mean_size": 3.1, "mean_absolute_difference_in_changes_between_members_as_percent_of_their_mean_size": 3.6}, "r²SCAN against HSE06": {"on_each_member's_sign": {"agree": 6, "disagree": 0}, "on_each_pair's_order": {"agree": 15, "disagree": 0}, "mean_difference": -12.7, "mean_absolute_difference_as_percent_of_the_mean_size": 8.6, "mean_absolute_difference_in_changes_between_members_as_percent_of_their_mean_size": 8.6}, "PBEsol against HSE06": {"on_each_member's_sign": {"agree": 6, "disagree": 0}, "on_each_pair's_order": {"agree": 15, "disagree": 0}, "mean_difference": 38.2, "mean_absolute_difference_as_percent_of_the_mean_size": 25.8, "mean_absolute_difference_in_changes_between_members_as_percent_of_their_mean_size": 30.3}}}, {"quantity": "the principal hyperfine coupling of ⁹¹Zr, for the shell and along the axis where it's largest in HSE06, in MHz", "methods_and_checks": ["These are calculated by DFT in VASP, in HSE06, a dielectric-dependent PBE0, r²SCAN and PBEsol, all at HSE06's static structure, with no spin–orbit coupling. Even in the hybrids, a small isotropic part can be off by tens of per cent or more for that reason, as each record's tests on radicals show. Each cell has one k-point. For the same spin density a coupling goes as 1/S. Against measured couplings, HSE06's median error in size was 7% for nuclei other than transition-metal guests' own, which passed our check, and 39% for those, which missed it: d³ and d⁵ ions were too small, and the d⁷ and d⁸ ions of Co, Ni and Cu too large."], "members": [{"member": "C_O, S = 1/2", "note": "on site 2 of O's 4 kinds (2 Hf and 1 Zr at a mean 2.11 Å in the crystal); a small coupling of Zr is rough", "HSE06": -54.4, "DD-PBE0": -56.5, "r²SCAN": -53.1, "PBEsol": -69.3}, {"member": "Si_Hf, S = 1/2", "note": "a small coupling of Zr is rough; never the lowest charge", "HSE06": 10.1, "DD-PBE0": 9.38, "r²SCAN": 9.39, "PBEsol": 7.97}, {"member": "Sr_Hf, S = 1/2", "note": "a small coupling of Zr is rough; never the lowest charge", "HSE06": 5.72, "DD-PBE0": 5.64, "r²SCAN": 5.78, "PBEsol": 5.32}, {"member": "Ti_Hf, S = 1/2", "note": "a small coupling of Zr is rough; never the lowest charge", "HSE06": 9.78, "DD-PBE0": 9.26, "r²SCAN": 9.31, "PBEsol": 6.95}, {"member": "W_Hf, S = 1/2", "note": "a small coupling of Zr is rough; the PAW file's error in its metal's a is large", "HSE06": -15.4, "DD-PBE0": -15.6, "r²SCAN": -14.2, "PBEsol": -17.5}, {"member": "v_O, S = 1/2", "note": "on site 2 of O's 4 kinds (2 Hf and 1 Zr at a mean 2.11 Å in the crystal); a small coupling of Zr is rough", "HSE06": -117.0, "DD-PBE0": -112.0, "PBEsol": -113.0}]}]}